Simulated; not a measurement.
{"formula": "Ag2RuO4", "space_group": "C2/m", "property": "plasma frequency and Fermi velocity", "method": {"name": "r²SCAN", "program": "The DFT code and BoltzTraP2 26.3.1", "known_error": "In our tests on 28 metals, its plasma frequencies missed the measured ones by 13% in the median and were mostly too high, most of all in the magnets Fe and FeSn, at 1.7 and 2.6 times the measured."}, "notes": ["BoltzTraP2 interpolated the bands from 704 irreducible k-points. The sums over the Fermi surface are at 300 K, without spin–orbit coupling. The plasma frequency is Drude's, unscreened. All electrons are taken to have one mean free path λ, which isn't calculated. Correlations that make electrons heavier are left out.", "The remaining notes are on the crystal's structure and ground state.", "r²SCAN puts Cu's and Ag's filled d levels too high, so such a compound's gap is typically 0.8 to 1.5 eV too narrow, and can close."], "structure": {"cell": {"a": 12.192, "b": 3.055, "c": 5.128, "beta": 112.44}, "sites": [["Ag", "4i", 0.3072, 0, 0.3383], ["Ru", "2a", 0, 0, 0], ["O", "4i", 0.1439, 0, 0.9707], ["O", "4i", 0.4486, 0, 0.7349]], "relaxed_in": "r²SCAN", "starting_structure": "a guess, made by putting other elements into another crystal's structure, and relaxing or resizing it with learned potentials"}, "values": {"plasma_frequency_eV": 1.5, "rms_fermi_velocity_1e5_m_per_s": 2.07, "resistivity_times_mean_free_path_1e-16_ohm_m2": 51.0, "lowest_plasma_frequency_eV": 1.15, "highest_plasma_frequency_eV": 1.72, "resistivity_times_mean_free_path_along_best_axis_1e-16_ohm_m2": 42.5, "resistivity_times_mean_free_path_along_worst_axis_1e-16_ohm_m2": 76.4}, "ground_state": {"method": "r²SCAN", "program": "dft", "energy_above_hull_meV_per_atom": 20, "magnetic_order": "none"}, "notes_on_the_results": {"notes": ["The plasma frequency is 1.72 eV at 2° from the normal to the bc plane, 1.57 along b and 1.15 at 2° from c, with a root mean square of 1.50. On their own k-mesh, these sums have 0.25 states per eV and atom at the Fermi level.", "The resistivity times λ is 42.5 × 10⁻¹⁶ Ω m² at 11° from the normal to the bc plane, 45.0 along b and 76.4 at 11° from c, with a harmonic mean of 51.0."]}, "run_times": {"this_property": ["r²SCAN single point with band energies, 3 runs (7 atoms, 512 k-points): from 7 s (bands at 221 k-points) to 10 s (bands at 320 k-points) on 16 vCPUs, summing to 27 s.", "BoltzTraP2, band interpolation and Boltzmann transport, 2 runs (7 atoms): 3 s (2 bands, 221 irreducible k-points) and 4 s (3 bands, 704 irreducible k-points) on 4 vCPUs (AMD EPYC).", "Together these used 7.7 vCPU-minutes."]}}